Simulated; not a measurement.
{"series": "Adsorption of the compounds MH4 on Si(100)-(2×1), with one F on each dimer atom", "what_changes": "the central atom M", "about": "These values are gathered from the members' own records, and the series may have further members that aren't given here. A pair of members is compared in the methods that have both. The methods disagree on it if two put it in opposite orders, each by more than any stated margin, and it's otherwise too close to tell if one is within that margin. Signs are counted likewise. A percentage is null where the mean size is within the margin. Agreement between methods doesn't show that they're right.", "quantities": [{"quantity": "adsorption energy, in eV", "methods_and_checks": ["Plane-wave PAW DFT, with one adsorbate in a periodic slab's cell. A learned potential proposed the poses, r²SCAN+rVV10 relaxed the best, and the other functionals took its lowest structure, which they relaxed again on metals and left as it was elsewhere, so another form may be lower in them. Each value is for the lowest structure found in which the adsorbate stays whole, counted from the clean slab and the free adsorbate, and is negative for binding. A member that reacted in every start, or in effect in its lowest structure, is missing. Reactions weren't searched for and no barrier was calculated, so a member with no remark on a lower product may be only metastable too. Members can also differ in their cell, as each one's coverage shows, and unlike surfaces in their slab's thickness and in how fully they're ended."], "members": [{"member": "CH4", "note": "0.8 per nm²; no bond to the surface; its class is unchecked against measurements", "r²SCAN+rVV10": -0.13, "rev-vdW-DF2": -0.1, "RPBE-D3": -0.08, "HSE06-D3": -0.12, "ωB97M-V": -0.13}, {"member": "SiH4", "note": "0.8 per nm²; no bond to the surface; its class is unchecked against measurements", "r²SCAN+rVV10": -0.24, "rev-vdW-DF2": -0.21, "RPBE-D3": -0.16, "HSE06-D3": -0.27, "ωB97M-V": -0.28}, {"member": "GeH4", "note": "0.8 per nm²; no bond to the surface; its class is unchecked against measurements", "r²SCAN+rVV10": -0.24, "rev-vdW-DF2": -0.2, "RPBE-D3": -0.17, "HSE06-D3": -0.28, "ωB97M-V": -0.28}], "agreement": {"margin": 0.05, "all methods": {"on_each_member's_sign": {"agree": 3, "disagree": 0}, "on_each_pair's_order": {"agree": 2, "disagree": 0, "too_close_to_tell": 1}}, "rev-vdW-DF2 against r²SCAN+rVV10": {"on_each_member's_sign": {"agree": 3, "disagree": 0}, "on_each_pair's_order": {"agree": 2, "disagree": 0, "too_close_to_tell": 1}, "mean_difference": 0.0333, "mean_absolute_difference_as_percent_of_the_mean_size": 16.4, "mean_absolute_difference_in_changes_between_members_as_percent_of_their_mean_size": 9.1}, "RPBE-D3 against r²SCAN+rVV10": {"on_each_member's_sign": {"agree": 3, "disagree": 0}, "on_each_pair's_order": {"agree": 2, "disagree": 0, "too_close_to_tell": 1}, "mean_difference": 0.0667, "mean_absolute_difference_as_percent_of_the_mean_size": 32.8, "mean_absolute_difference_in_changes_between_members_as_percent_of_their_mean_size": 27.3}, "HSE06-D3 against r²SCAN+rVV10": {"on_each_member's_sign": {"agree": 3, "disagree": 0}, "on_each_pair's_order": {"agree": 2, "disagree": 0, "too_close_to_tell": 1}, "mean_difference": -0.02, "mean_absolute_difference_as_percent_of_the_mean_size": 13.1, "mean_absolute_difference_in_changes_between_members_as_percent_of_their_mean_size": 45.5}, "ωB97M-V against r²SCAN+rVV10": {"on_each_member's_sign": {"agree": 3, "disagree": 0}, "on_each_pair's_order": {"agree": 2, "disagree": 0, "too_close_to_tell": 1}, "mean_difference": -0.0267, "mean_absolute_difference_as_percent_of_the_mean_size": 13.1, "mean_absolute_difference_in_changes_between_members_as_percent_of_their_mean_size": 36.4}}}]}